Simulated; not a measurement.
{"property": "how strain changes a point defect's energies", "host": "orthorhombic Si2N2O", "formula": "Si2N2O", "defect": "B on a site of Si paired with a vacancy of N", "symbol": "B_Si–v_N", "method": "Plane-wave PAW DFT, in a supercell of 160 sites with one k-point away from Γ, Gaussian smearing of 0.01 eV and no symmetry, at 0 K and without vibrations, dispersion or spin–orbit coupling. Each charge starts from its own lowest site, structure and spin, which a search of many sites, rebonded shapes and random moves had found in r²SCAN and HSE06, without strain and with an older build. HSE06 relaxed the atoms to 0.005 eV/Å without strain, and to 0.01 at each strain of the series. DD-r²SCAN and r²SCAN each moved the atoms again, without strain. Each method has its own lattice and elastic constants, and its cutoff's middle is 510 eV in HSE06, 570 eV in DD-r²SCAN and 570 eV in r²SCAN. DD-r²SCAN is a dielectric-dependent global hybrid on r²SCAN, whose 31.1% of exact exchange is the inverse of r²SCAN's optical permittivity. Each relaxed cell was searched for lower electronic states. A strained one starts from the unstrained structure and magnetic order, so another form may come lower under strain. Dipoles come from the stress less the perfect supercell's, averaged over the defect's own symmetry. Charged formation energies have Kumagai and Oba's correction, with r²SCAN's static permittivity and its slope in the strain. Their dipoles take the band edge's own slope, in place of the program's estimated offset.", "known_error": "Against measurements, and as a share of their mean size, HSE06 missed the volumes of 12 dopants in Si, Ge, GaAs and diamond by 20% on average, the pressure shifts of 16 levels in Si, Ge, GaAs and InP by 19%, and the traceless dipoles of 6 defects in Si and diamond by 26%, with every clear sign right. Most of those levels' shifts are largely the band's own. No other host was checked, and so no oxide or nitride.", "definitions": "Strain and stress are positive in tension. The conventional cell's a lies along x and its b in the plane of x and y, and tensors are listed as xx, yy, zz, yz, xz and xy. The elastic dipole is minus the formation energy's slope in the strain, with the atoms' chemical potentials fixed. The relaxation volume is that energy's slope in the pressure, where 1 Å³ is 6.24 meV/GPa. It's the crystal's change of volume at a fixed number of sites. An atom's listed neighbours are only its nearest, and may leave out bonds that are over about a tenth longer. So these volumes and the series leave out the new site that a vacancy's atom may take elsewhere, which its formation volume and enthalpy would include. A charged defect's values depend on where its electrons go, and have the Fermi level tied to the valence band's top unless they name the conduction band. Where a strain splits either edge, dipoles and slopes take its mean, while the series takes the highest valence state and the lowest conduction one. Under biaxial strain the crystal is a film on the named plane with a free face, and under uniaxial stress a bar along the named direction with free sides, both by linear elasticity. The values hold only for the printed form and its copies under the host's symmetry. Any form on an unlike site or along an unlike bond wasn't strained, though it can lie close in energy and have slopes of the other sign.", "notes": ["At the charge -2: In the search this pair lay above its separated parts at every Fermi level, so it isn't bound, and would last only while they can't move.", "By the search it can also take the charge +2, at which it wasn't strained.", "At a biaxial strain of -2% in HSE06, the charge -2 may have changed its form, as an atom moved 0.74 Å and its energy is 228 meV lower than the stresses account for."], "host_crystal": {"space_group": "Cmc2_1", "a_b_c_Å": {"HSE06": [8.887, 5.506, 4.857], "DD-r²SCAN": [8.832, 5.474, 4.829], "r²SCAN": [8.885, 5.501, 4.856]}, "volume_per_atom_Å3": {"HSE06": 11.88, "DD-r²SCAN": 11.67, "r²SCAN": 11.87}, "bulk_modulus_GPa": {"HSE06": 143, "DD-r²SCAN": 147, "r²SCAN": 134}, "elastic_constants_in_HSE06_GPa": {"C11": 337, "C12": 91, "C13": 59, "C22": 260, "C23": 39, "C33": 337, "C44": 143, "C55": 64, "C66": 80}, "band_gap_eV": {"HSE06": 6.59, "DD-r²SCAN": 8.2, "r²SCAN": 5.63}, "gap_under_pressure_meV_per_GPa": {"HSE06": 57.8, "DD-r²SCAN": 63.2, "r²SCAN": 66.4}, "dipole_to_add_per_unit_charge_for_the_conduction_band_in_HSE06_eV": [11.1, 5.8, 9.1, 0.0, 0.0, 0.0]}, "states": [{"charge": 0, "net_spin_μB": 0, "structure_in_HSE06": {"point_group_within_0.1_Å": "1", "in_words": "One B has 1 O at 1.38 Å and 2 N at 1.46 to 1.49 Å, and lies 0.58 Å from a site of Si, which in the perfect crystal has 4 neighbours at a mean 1.70 Å. A site of N, which in the perfect crystal has 3 neighbours at a mean 1.72 Å, is empty, with 2 Si at 1.57 to 1.58 Å and 1 B at 2.30 Å from its middle.", "nearest_atoms_Å": ["B 0.60 -0.85 0.49", "O 1.76 -0.22 0.10", "N -0.01 -1.85 -0.38", "N 0.03 -0.65 1.86", "Si -0.96 0.85 -2.02", "Si -0.95 2.28 0.07"]}, "Bader_charges_and_volumes_in_HSE06": "B +2.34 e and 1.8 Å³; the perfect host's N -2.39 e and 17.4 Å³; the perfect host's O -1.69 e and 17.7 Å³; the perfect host's Si +3.24 e and 3.0 Å³", "elastic_dipole_eV": {"HSE06": [-8.7, -6.5, -14.6, -12.7, 0.5, -0.4], "DD-r²SCAN": [-9.0, -6.5, -15.0, -13.2, 0.5, -0.3], "r²SCAN": [-8.2, -5.9, -14.1, -12.5, 0.5, -0.2]}, "relaxation_volume_Å3": {"HSE06": -10.9, "DD-r²SCAN": -10.8, "r²SCAN": -10.9}, "slopes_of_the_formation_energy": {"meV_per_%_of_biaxial_strain": {"(0 0 1)": {"HSE06": 111, "DD-r²SCAN": 115, "r²SCAN": 107}}, "meV_per_%_of_strain_under_uniaxial_stress": {"[1 0 0]": {"HSE06": 46, "DD-r²SCAN": 49, "r²SCAN": 46}}}}, {"charge": -2, "net_spin_μB": 0, "structure_in_HSE06": {"point_group_within_0.1_Å": "1", "in_words": "One B lies between the sites, with 1 O at 1.40 Å and 1 N at 1.45 Å. A site of Si, which in the perfect crystal has 4 neighbours at a mean 1.70 Å, is empty, with 1 O at 1.51 Å and 2 N at 1.78 to 1.82 Å from its middle. A site of N, which in the perfect crystal has 3 neighbours at a mean 1.72 Å, is empty, with 1 Si at 1.31 Å and 1 Si at 1.57 Å from its middle. The host's other largest moves are Si by 0.44 Å and O by 0.33 Å.", "nearest_atoms_Å": ["B -0.41 0.50 -0.43", "Si 0.05 1.01 1.51", "O -1.48 -0.31 -0.83", "N 0.29 1.31 -1.40", "Si 1.24 -1.25 1.82", "N 1.08 -1.53 -1.37"]}, "Bader_charges_and_volumes_in_HSE06": "B +0.99 e and 7.2 Å³", "elastic_dipole_eV": {"HSE06": [6.0, -2.3, 8.1, -4.9, -3.1, -2.6], "DD-r²SCAN": [6.7, -2.5, 8.9, -5.2, -3.1, -2.6], "r²SCAN": [6.8, -1.1, 9.1, -5.0, -3.1, -2.6]}, "relaxation_volume_Å3": {"HSE06": 3.7, "DD-r²SCAN": 3.9, "r²SCAN": 5.0}, "relaxation_volume_with_the_Fermi_level_at_the_conduction_band_Å3": {"HSE06": -14.9, "DD-r²SCAN": -16.3, "r²SCAN": -16.3}, "slopes_of_the_formation_energy": {"meV_per_%_of_biaxial_strain": {"(0 0 1)": {"HSE06": -14, "DD-r²SCAN": -19, "r²SCAN": -35}}, "meV_per_%_of_strain_under_uniaxial_stress": {"[1 0 0]": {"HSE06": -57, "DD-r²SCAN": -64, "r²SCAN": -60}}}}], "levels": [{"transition": "(0/-2)", "notes": ["These charges' lowest forms are different centres, on unlike sites, along unlike axes or with their parts exchanged. So this level and its shifts hold only if the defect can move from one to the other."], "above_the_valence_band_eV": {"HSE06": 5.3, "DD-r²SCAN": 6.34, "r²SCAN": 4.62}, "growth_of_its_distance_from_the_valence_band_meV_per_GPa": {"HSE06": 46, "DD-r²SCAN": 46, "r²SCAN": 50}, "growth_of_its_distance_from_the_conduction_band_meV_per_GPa": {"HSE06": 12, "DD-r²SCAN": 17, "r²SCAN": 17}}], "agreement_of_the_methods": "Each of the defect's volumes and slopes has 3 methods. Of the 9 that aren't close to zero, they agree on every sign, and their range is a median 9% of the largest size. They agree on the order of the charges' volumes.", "series_in_HSE06": {"hydrostatic_pressure": {"volume_change_%": [-1.5, 0.0, 1.5], "pressure_GPa": [2.08, 0.0, -2.21], "band_gap_eV": [6.716, 6.587, 6.467], "charge_0": {"change_in_formation_energy_meV": [-146, 0, 146], "mean_distance_from_B_to_its_1_nearest_O_Å": [1.376, 1.377, 1.379], "mean_distance_from_an_empty_site_of_N_to_its_neighbours_Å": [1.799, 1.815, 1.833]}, "charge_-2": {"change_in_formation_energy_meV": [54, 0, -48], "mean_distance_from_B_to_its_1_nearest_O_Å": [1.4, 1.399, 1.399], "mean_distance_from_an_empty_site_of_N_to_its_neighbours_less_any_that_has_left_its_site_Å": [1.429, 1.445, 1.464]}, "(0/-2)_between_different_centres_above_the_valence_band_eV": [5.4, 5.3, 5.204]}, "biaxial_strain_on_(0 0 1)": {"strain_%": [-2.0, -1.0, 0.0, 1.0, 2.0], "stress_GPa": [-6.86, -3.59, 0.0, 3.87, 7.85], "volume_change_per_unit_strain": 1.71, "band_gap_eV": [6.892, 6.735, 6.587, 6.447, 6.306], "rise_of_the_valence_top_beyond_its_mean_slope_meV": [-27, -7, 0, -6, -22], "charge_0": {"change_in_formation_energy_meV": [-228, -114, 0, 104, 188], "mean_distance_from_B_to_its_1_nearest_O_Å": [1.373, 1.374, 1.377, 1.381, 1.384], "mean_distance_from_an_empty_site_of_N_to_its_neighbours_Å": [1.777, 1.795, 1.815, 1.839, 1.864]}, "charge_-2": {"change_in_formation_energy_meV": [-311, 6, 0, -28, -107], "mean_distance_from_B_to_its_1_nearest_O_Å": [1.48, 1.4, 1.399, 1.4, 1.401], "mean_distance_from_an_empty_site_of_N_to_its_neighbours_less_any_that_has_left_its_site_Å": [1.298, 1.413, 1.445, 1.487, 1.546]}, "(0/-2)_between_different_centres_above_the_valence_band_eV": [5.259, 5.36, 5.3, 5.235, 5.153]}, "uniaxial_stress_along_[1 0 0]": {"strain_%": [-1.0, 0.0, 1.0], "stress_GPa": [-2.97, 0.0, 3.0], "volume_change_per_unit_strain": 0.53, "band_gap_eV": [6.659, 6.587, 6.501], "charge_0": {"change_in_formation_energy_meV": [-51, 0, 41], "mean_distance_from_B_to_its_1_nearest_O_Å": [1.375, 1.377, 1.379], "mean_distance_from_an_empty_site_of_N_to_its_neighbours_Å": [1.81, 1.815, 1.822]}, "charge_-2": {"change_in_formation_energy_meV": [46, 0, -66], "mean_distance_from_B_to_its_1_nearest_O_Å": [1.398, 1.399, 1.401], "mean_distance_from_an_empty_site_of_N_to_its_neighbours_less_any_that_has_left_its_site_Å": [1.437, 1.445, 1.454]}, "(0/-2)_between_different_centres_above_the_valence_band_eV": [5.349, 5.3, 5.247]}}, "run_times": ["HSE06 relaxation and search for lower states of the perfect supercell, in the DFT code (160 atoms): 24 s on one H200.", "HSE06 relaxation and search for lower states, in the DFT code, 3 runs (159 atoms): 25 to 36 s each on one H100.", "HSE06 relaxations and searches for lower states under strain of the perfect supercell, in the DFT code, 3 runs (160 atoms): 44 to 80 s each on one H200.", "HSE06 relaxations and searches for lower states under strain, in the DFT code, 2 runs (159 atoms): 157 to 224 s each on one H100.", "DD-r²SCAN relaxation and search for lower states of the perfect supercell, in the DFT code (160 atoms): 47 s on one H200.", "DD-r²SCAN relaxation and search for lower states, in the DFT code, 2 runs (159 atoms): 34 to 37 s each on one H100.", "r²SCAN relaxation and search for lower states of the perfect supercell, in the DFT code (160 atoms): 101 s on 8 vCPUs (AMD EPYC).", "r²SCAN relaxation and search for lower states, in the DFT code, 2 runs (159 atoms): 120 to 131 s each on 8 vCPUs (AMD EPYC)."]}